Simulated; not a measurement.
{"formula": "Tl2MnTe3O12", "space_group": "R-3m", "property": "band gap", "method": {"name": "HSE06, without phonons or spin–orbit coupling, but for the values that name the coupling", "program": "dft", "known_error": "In our tests on 44 magnetic insulators of 3d metals, HSE06 missed the measured gap, mostly an edge of absorption, by 0.7 eV on average, and was usually too wide."}, "notes": ["Whether the gap is direct is judged in the zone of the magnetic cell, which is twice as large as the crystal's primitive cell and folds its bands.", "Excitations within a partly filled d shell can absorb light far below this gap.", "That is with the moments along c, and is only an estimate, since a magnet's band edges may be other states in the two methods.", "The remaining notes are on the crystal's structure and ground state.", "r²SCAN can choose the wrong magnetic order, or give one to a crystal that really has none."], "values": {"band_gap_eV": 3.1, "gap_type": "direct", "least_direct_gap_eV": 3.1, "band_gap_with_spin_orbit_eV": 3.1}, "structure": {"cell": {"a": 7.149, "c": 17.007}, "sites": [["Tl", "6c", 0, 0, 0.365], ["Mn", "3a", 0, 0, 0], ["Te", "9d", 0.5, 0, 0.5], ["O", "18h", 0.1279, 0.8721, 0.9401], ["O", "18h", 0.1311, 0.8689, 0.1949]], "relaxed_in": "r²SCAN", "starting_structure": "a guess, made by putting other elements into another crystal's structure, and relaxing or resizing it with learned potentials"}, "ground_state": {"method": "r²SCAN", "program": "dft", "energy_above_hull_meV_per_atom": 0, "band_gap_eV": 2.07, "band_gap_with_spin_orbit_eV": 2.07, "magnetic_order": "antiferromagnetic"}, "notes_on_the_results": {"notes": ["Spin–orbit coupling doesn't change the gap in r²SCAN on this structure, and so is taken not to change HSE06's.", "The remaining notes are on the crystal's structure and ground state.", "The spins lie 7.0 Å or more apart and hardly couple, so they would be paramagnetic at all but the lowest temperatures."]}, "run_times": {"this_property": ["HSE06 single point with band energies (36 atoms, 16 k-points, bands at 3 k-points, spin-polarised): 69 s on 32 vCPUs (Intel Xeon)."]}}